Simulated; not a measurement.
{"film": "amorphous InGaZnO₄ of low density (5.53 g/cm³)", "defect": "one H in an oxygen vacancy", "series": "Single H atoms in oxygen vacancies in amorphous InGaZnO₄ of low density (5.53 g/cm³), from site to site", "method": "Plane-wave PAW DFT in our DFT code, at the one k-point (¼, ¼, ¼) and at the film's own fixed lattice. r²SCAN found the structures, with the middle of a smooth cutoff at 330 eV in the searches and then at 540 eV. HSE06, DD-PBE0 and HISS are single points at those structures, at 510 eV. DD-PBE0 has 1/ε∞ = 0.292 of exact exchange, by the film's calculated ε∞, and HISS is a double range-separated hybrid. An even number of electrons was relaxed without spin, and then tested for a lower magnetic state in r²SCAN, but in the hybrids only at saddles with a narrow gap. \"HSE06, relaxed\" is no single point, but has each structure converged again in HSE06. At each charge DFT relaxed starting structures about the site, and for a full shell that stayed there a learned potential proposed more. The lowest form at the site was taken, which needn't be the lowest in the cell. Where hops were searched, it then settled, step by step, into any lower minimum that it reaches with its electrons kept, either over less than 0.2 eV or, if that minimum is no hop away, by a way no higher than its lowest hop. Values are for the settled form unless they say otherwise. Only forms with the H on metal were searched, and a hydroxyl beside trapped electrons may lie lower. Further electrons count as the defect's if a metal within 4.2 Å of the H has a good share of them, so their trap may be a new bond beside it. Some starts at −1 moved metals or an O by 1 to 3 Å to make room for one, and how fast such a form arises is unknown. The learned potential followed up only the first round of those starts, and only where that gave a new or lower form. A hop moves an O or H by over 1.5 Å to another site, or changes what an H is bonded to. It keeps any trapped electrons at every minimum and saddle on its way, and in r²SCAN has a barrier back of at least 0.15 eV. Its barrier is r²SCAN's highest saddle over the start, with no zero-point energy or correction for images. Where it has several, those within 0.1 eV of that one were tested too, and some lower ones, as where its prefactor is large. Its rate adds the waiting time over any of them that lengthens the wait by a quarter or more in some method. An untested one may still be the slowest. A rate is along that one way, and counts no time in any minimum but the start. A hop's end may fall further. A single hop may be undone, so these aren't the activation energies of diffusion. Climbing-image nudged elastic bands (NEBs) ran towards the likeliest neighbouring minima. A saddle was sought at each hump, and any that converged was relaxed down both sides, until saddles, or NEBs with no hump, joined the two ends, or a few rounds had run. The lowest hops found are given, with each sort of end in turn. Rates are from harmonic transition-state theory with quantum modes and no thermal expansion, times Skodje and Truhlar's tunnelling factor for a parabolic barrier. A prefactor is one saddle's rate divided by exp(−barrier/kT), so it includes the zero-point energy, which the barrier leaves out. Every method's rate has r²SCAN's prefactor, in which any other mode within 15 cm⁻¹ of zero counts as 15. The modes are the whole cell's, at the lower cutoff. Structures and charges are r²SCAN's. In, Ga and Zn count as bonded to O within 2.65, 2.35 and 2.5 Å, and to H within 2.45, 2.2 and 2.25. A bond to O is broken or made if it passes that by 0.15 Å on both sides. Coordinates are in Å from the O, the vacant site, the H or the middle of two H.", "film's_making": "The film is modelled by 8 cubic, periodic and stoichiometric cells of 168 atoms, with no surface and no hydrogen of their own. A learned potential cooled each from a melt, at 10 K/ps from 1,900 to 700 K, in a swollen box that it then released, which left it less dense, with wider voids. r²SCAN relaxed the cells to zero pressure, though a cube keeps a shear stress of about 1 GPa, and aged them: it put a vacancy (neutral, and +2) or a proton at each O, or a hydride beside each metal atom, relaxed, undid that and relaxed again, and kept any form that was over 0.04 eV lower with no O–O or metal–metal bond. A wider search can still find lower ones. A sputtered or ALD film isn't made so, and its structure may differ.", "known_errors": "At 34 sites r²SCAN's search was repeated with twice the effort and another seed. Of their 50 lowest barriers, 37 stayed within 0.05 eV. The rest moved by a median of 24%, and three several-fold, mostly as the defect began in another form. At the full cutoff and with opposite finite differences, 12 hops' r²SCAN prefactors moved by 0.08 of a decade (root mean square; 20%), but the harmonic approximation itself wasn't tested. Converged again in cells eight times as large, in r²SCAN at the lower cutoff, 61 barriers moved by 0.10 eV (root mean square; 12% of their mean), and most where the defect rearranges the film widely. Nine more had saddles whose filled level lay over r²SCAN's conduction edge or within 0.3 eV of it, and at least four of those ionised. Even with their electrons kept at the defect, the nine fell by 25% on average (17% in HSE06 at those structures), and two by over 75%. At the same structures, 31 r²SCAN barriers differed in VASP by 0.05 eV (root mean square; 6%). Against the RPA at the same structures, 36 barriers of defects with H were on average 12% lower in r²SCAN, and 7 to 8% in HSE06 and DD-PBE0, while HISS's scattered by 12%. For 24 of bare vacancies, the root mean square difference was 5% in HSE06 and DD-PBE0, 10% in r²SCAN and 14% in HISS.", "lab_check": "We found no measured barrier or rate that is known to be this defect's, so these values are unchecked. Models of films' anneals and transistors' drift that were built on like calculations have missed their tests against measurements.", "cell": {"atoms": "In24 Ga24 Zn24 O96", "side_Å": 13.11, "film's_density_g/cm³": 5.53}, "site": "cell 1, site 111 (InGa2), an O that was chosen at random, apart from its cell's others", "charges": [{"charge": "+1", "start": {"vacant_O_site_in_the_perfect_film": {"its_metals_(and_how_many_O_each_has)": "Ga at 1.81 Å (4 O), Ga at 1.90 Å (4 O), In at 2.14 Å (6 O)", "Bader_charge_e": -1.31, "electron's_potential_energy_over_the_mean_at_O_eV": 0.33}, "hydrogen_is": "H on metal", "hydrogen": [{"nearest_O_Å": 2.609, "its_metals": "Ga at 1.60 Å (3 O), In at 2.15 Å (5 O)", "Bader_charge_e": -0.45}]}, "search": "36 relaxations at neighbouring places, 27 NEBs and 37 saddles", "hops": [{"hop": "H moves among the metals", "saddles_on_the_way": 2, "H_moves_Å": [2.28], "film's_change": {"furthest_move": "O by 1.99 Å", "move_over_0.5_Å": "4 O and 1 Ga", "bonds_broken": "1 In–O, 1 Ga–O and 2 Zn–O", "bonds_made": "1 In–O, 2 Ga–O and 1 Zn–O"}, "saddle": {"its_unstable_mode_moves_most": "H", "hydrogen": [{"nearest_O_Å": 2.53, "its_metals": "In at 1.80 Å (4 O), Zn at 1.90 Å (4 O)", "Bader_charge_e": -0.41}], "atoms_within_3.5_Å_of_the_moving_H_xyz": "H 0.00 0.00 0.00; In -1.41 0.64 -0.91; Zn 1.84 -0.44 -0.07; O 1.09 -1.85 -1.34; O -0.64 2.53 -0.36; O 2.13 1.47 0.98; O 1.86 -1.27 1.67; Ga 0.61 2.61 0.95; O -1.62 -1.29 -2.02; Ga -0.54 -2.68 -1.10; O -0.77 -2.77 0.77; Ga 0.40 -2.24 2.06; Zn 1.45 -0.74 -2.82", "imaginary_wavenumber_cm⁻¹": 109}, "end": {"hydrogen_is": "H on metal", "hydrogen": [{"nearest_O_Å": 2.706, "its_metals": "Zn at 1.71 Å (3 O), In at 1.92 Å (4 O)", "Bader_charge_e": -0.45}]}, "end_over_the_start_eV": {"r²SCAN": 0.82, "HSE06": 0.86, "DD-PBE0": 0.85, "HISS": 0.86, "HSE06, relaxed": 0.83}, "barrier_eV": {"r²SCAN": 1.25, "HSE06": 1.3, "DD-PBE0": 1.3, "HISS": 1.39, "HSE06, relaxed": 1.26}, "barrier's_range_across_methods": {"eV": 0.14, "percent_of_their_mean": 11}, "zero-point_change_eV": -0.05, "rates": {"100 °C": {"prefactor_THz": 450.0, "log10_of_the_rate_per_second": {"r²SCAN": -2.2, "HSE06": -2.9, "DD-PBE0": -3.0, "HISS": -4.1, "HSE06, relaxed": -2.4}, "range_in_decades": 1.9, "H's_rate_over_D's": 1.2}, "250 °C": {"prefactor_THz": 370.0, "log10_of_the_rate_per_second": {"r²SCAN": 2.6, "HSE06": 2.1, "DD-PBE0": 2.0, "HISS": 1.2, "HSE06, relaxed": 2.4}, "range_in_decades": 1.4, "H's_rate_over_D's": 1.1}, "400 °C": {"prefactor_THz": 340.0, "log10_of_the_rate_per_second": {"r²SCAN": 5.2, "HSE06": 4.8, "DD-PBE0": 4.8, "HISS": 4.1, "HSE06, relaxed": 5.1}, "range_in_decades": 1.1, "H's_rate_over_D's": 1.1}}}, {"hop": "from H on metal to a hydroxyl", "saddles_on_the_way": 1, "H_moves_Å": [2.57], "film's_change": {"furthest_move": "O by 0.58 Å", "move_over_0.5_Å": "1 O", "bonds_broken": "1 Zn–O"}, "saddle": {"its_unstable_mode_moves_most": "H", "hydrogen": [{"nearest_O_Å": 1.398, "next_O_Å": 2.81, "between_those_O_Å": 3.78, "nearest_O's_metals": "Zn at 2.02 Å (4 O), In at 2.15 Å (5 O), In at 2.24 Å (6 O)", "its_metals": "Ga at 1.91 Å (3 O), In at 2.14 Å (5 O)", "Bader_charge_e": 0.05}], "atoms_within_3.5_Å_of_the_moving_H_xyz": "H 0.00 0.00 0.00; O -1.07 0.39 -0.82; Ga 1.57 -0.81 0.72; In 0.79 0.67 -1.87; Zn -1.61 2.20 -0.12; O 1.23 -2.52 -0.08; O -1.01 1.99 1.71; O 0.93 -1.12 2.49; O 1.52 2.50 -1.19; O 0.28 -1.24 -2.92; O 2.53 -0.67 -1.95; Ga 1.51 -2.40 -1.92; In -3.18 -0.14 -1.36", "imaginary_wavenumber_cm⁻¹": 1399}, "end": {"hydrogen_is": "a hydroxyl", "hydrogen": [{"nearest_O_Å": 0.973, "next_O_Å": 2.36, "between_those_O_Å": 3.06, "nearest_O's_metals": "Zn at 2.16 Å (4 O), In at 2.19 Å (6 O), In at 2.28 Å (5 O)", "Bader_charge_e": 0.59}], "trapped_electrons": {"of_the_highest_filled_level": "Ga with 3 O has 24% (and gains 0.71 e), In with 5 O has 15% (and gains 0.42 e)", "closest_of_those_metals": "Ga–In at 2.75 Å, against 3.40 in the perfect film"}}, "end_over_the_start_eV": {"r²SCAN": 0.16, "HSE06": 0.12, "DD-PBE0": 0.19, "HISS": 0.37, "HSE06, relaxed": 0.09}, "barrier_eV": {"r²SCAN": 1.37, "HSE06": 1.46, "DD-PBE0": 1.55, "HISS": 1.78, "HSE06, relaxed": 1.47}, "barrier's_range_across_methods": {"eV": 0.4, "percent_of_their_mean": 26}, "zero-point_change_eV": -0.11, "rates": {"100 °C": {"prefactor_THz": 3100.0, "log10_of_the_rate_per_second": {"r²SCAN": -3.1, "HSE06": -4.3, "DD-PBE0": -5.5, "HISS": -8.5, "HSE06, relaxed": -4.3}, "range_in_decades": 5.4, "H's_rate_over_D's": 6.0}, "250 °C": {"prefactor_THz": 580.0, "log10_of_the_rate_per_second": {"r²SCAN": 1.5, "HSE06": 0.7, "DD-PBE0": -0.2, "HISS": -2.3, "HSE06, relaxed": 0.6}, "range_in_decades": 3.9, "H's_rate_over_D's": 2.5}, "400 °C": {"prefactor_THz": 330.0, "log10_of_the_rate_per_second": {"r²SCAN": 4.2, "HSE06": 3.6, "DD-PBE0": 2.9, "HISS": 1.2, "HSE06, relaxed": 3.5}, "range_in_decades": 3.0, "H's_rate_over_D's": 2.0}}}, {"hop": "H moves among the metals", "saddles_on_the_way": 2, "H_moves_Å": [4.63], "film's_change": {"furthest_move": "O by 1.55 Å", "move_over_0.5_Å": "3 O, 1 Ga and 1 Zn", "bonds_broken": "2 In–O, 1 Ga–O and 3 Zn–O", "bonds_made": "1 In–O, 1 Ga–O and 2 Zn–O"}, "saddle": {"its_unstable_mode_moves_most": "H", "hydrogen": [{"nearest_O_Å": 2.52, "its_metals": "Zn at 1.89 Å (4 O), In at 2.29 Å (5 O)", "Bader_charge_e": -0.48}], "atoms_within_3.5_Å_of_the_moving_H_xyz": "H 0.00 0.00 0.00; Zn -0.09 -1.85 0.38; In 0.82 1.74 -1.25; O 1.95 -1.56 0.31; O -1.20 2.16 -0.98; Ga 1.88 -1.10 -1.53; O 0.65 0.04 -2.61; O 0.05 -2.25 -1.54; O -1.17 -1.79 2.06; Ga -0.84 -1.11 -2.70; O 2.79 0.63 -1.43; O 1.60 -0.10 2.77; In -2.97 1.07 -1.18; Zn -2.83 -0.64 1.79; Ga 0.26 -1.33 3.17; Ga 2.94 -0.86 1.68", "imaginary_wavenumber_cm⁻¹": 268}, "end": {"hydrogen_is": "H on metal", "hydrogen": [{"nearest_O_Å": 2.849, "its_metals": "Ga at 1.64 Å (3 O), Zn at 1.75 Å (3 O)", "Bader_charge_e": -0.43}]}, "end_over_the_start_eV": {"r²SCAN": 0.39, "HSE06": 0.37, "DD-PBE0": 0.34, "HISS": 0.31, "HSE06, relaxed": 0.36}, "barrier_eV": {"r²SCAN": 1.42, "HSE06": 1.46, "DD-PBE0": 1.48, "HISS": 1.61, "HSE06, relaxed": 1.45}, "barrier's_range_across_methods": {"eV": 0.19, "percent_of_their_mean": 13}, "zero-point_change_eV": -0.11, "rates": {"100 °C": {"prefactor_THz": 890.0, "log10_of_the_rate_per_second": {"r²SCAN": -4.2, "HSE06": -4.7, "DD-PBE0": -5.0, "HISS": -6.9, "HSE06, relaxed": -4.6}, "range_in_decades": 2.6, "H's_rate_over_D's": 2.0}, "250 °C": {"prefactor_THz": 480.0, "log10_of_the_rate_per_second": {"r²SCAN": 1.0, "HSE06": 0.6, "DD-PBE0": 0.5, "HISS": -0.9, "HSE06, relaxed": 0.7}, "range_in_decades": 1.9, "H's_rate_over_D's": 1.6}, "400 °C": {"prefactor_THz": 360.0, "log10_of_the_rate_per_second": {"r²SCAN": 3.9, "HSE06": 3.6, "DD-PBE0": 3.5, "HISS": 2.5, "HSE06, relaxed": 3.7}, "range_in_decades": 1.5, "H's_rate_over_D's": 1.5}}}]}], "note_on_the_runs": "A run of rough relaxations has up to four, with the time of all and the steps of the longest.", "run_times": ["rough r²SCAN relaxations of a search, in our DFT code, 9 runs (168 atoms): 295 to 661 s each on 8 vCPUs (AMD EPYC).", "rough r²SCAN bands, with their saddles and descents, in our DFT code, 27 runs (168 atoms): 154 to 1,924 s each on 8 vCPUs (AMD EPYC).", "r²SCAN saddle search and single point, in our DFT code, 3 runs (168 atoms): 292 to 325 s each on 8 vCPUs (AMD EPYC).", "single points in HSE06, DD-PBE0, HISS, with the search for lower states, in our DFT code, 6 runs (168 atoms): 42 to 60 s each on one H200.", "HSE06 saddle search and single point, in our DFT code, 3 runs (168 atoms): 29 to 62 s each on one H200.", "r²SCAN relaxation and single point, in our DFT code, 3 runs (168 atoms): 282 to 400 s each on 8 vCPUs (AMD EPYC, Intel Xeon).", "HSE06 relaxation and single point, in our DFT code, 3 runs (168 atoms): 24 to 26 s each on one H200.", "the whole cell's rough r²SCAN force constants, by finite differences, in our DFT code, 4 runs (168 atoms): 176 to 189 s each on one H200."]}